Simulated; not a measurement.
{"step": "CCCHCCC* → CHCCC* + C2*", "face": "Mo(321)", "method": "r²SCAN+rVV10 single points in two plane-wave PAW programs, our DFT code and VASP 6.6.1 (at 600 eV, mostly on its GW or hard potentials, with real-space projectors and from a rough start in RPBE), on a saddle and the minima on its two sides, as rev-vdW-DF2 made them from a learned potential's path. They share the slab of 66 atoms, the k-mesh and the smearing. Both values are without spin, so that they can be compared. rev-vdW-DF2 found no moment at the saddle, though r²SCAN may have a lower, magnetic state. The minima needn't be the lowest states of the reactants and products, and a star marks what is adsorbed. This tests the programs, and says nothing of the functional's own error.", "bonded": {"before": "C to 4 Mo; C to 3 Mo (×4); C to 2 Mo", "top": "C to 4 Mo (×3); C to 3 Mo (×3)", "after": "C to 4 Mo (×2); C to 3 Mo (×4)"}, "top_above_the_minimum_before_it_eV": {"our DFT code": 0.409, "VASP": 0.41, "difference": "0.001 eV, 0.2% of their mean size"}, "top_above_the_minimum_after_it_eV": {"our DFT code": 1.006, "VASP": 1.006, "difference": "0.000 eV, 0.0% of their mean size"}, "run_times": ["r²SCAN+rVV10 single point on a slab in our DFT code, with a search for lower electronic states, 3 runs (73 atoms): 173 to 196 s each on 16 vCPUs (AMD EPYC, Intel Xeon)."]}